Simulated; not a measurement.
{"formula": "Mg2PaN3", "space_group": "Immm", "property": "effective masses", "method": {"name": "r²SCAN without spin–orbit coupling or phonons, as the bare bands' conductivity masses, averaged over each edge's carriers at 300 K", "program": "The DFT code and BoltzTraP2 26.3.1", "known_error": "We have no test on f bands, whose masses depend strongly on the functional."}, "notes": ["A carrier's mass is the harmonic mean over directions.", "The distance to the next band is the least at one k-point, among the states within 0.1 eV of the edge.", "In reality an actinide's 5f bands are much changed by spin–orbit coupling and by correlation, which are left out, so the figures for any edge that is made of them are only a rough guide.", "Coordinates of k are in the reciprocal axes of the conventional cell.", "The remaining notes are on the crystal's structure and ground state.", "Few compounds of Pa have been made, so a missing competing phase is likelier than usual.", "The gap in r²SCAN is typically 20 to 30% too narrow, by our tests.", "With spin–orbit coupling a gap in r²SCAN is usually too narrow, so it needn't be nearer the real one than the gap without."], "caution": "Some of these results are doubtful; see the notes after them.", "structure": {"cell": {"a": 3.411, "b": 4.512, "c": 9.736}, "sites": [["Mg", "4i", 0, 0, 0.3283], ["Pa", "2a", 0, 0, 0], ["N", "2d", 0.5, 0, 0.5], ["N", "4j", 0.5, 0, 0.1602]], "relaxed_in": "r²SCAN", "starting_structure": "a guess, made by putting other elements into another crystal's structure, and relaxing or resizing it with learned potentials"}, "values": {"electron_mass_mₑ": 2.0, "electron_masses_by_direction_mₑ": {"along a": 1.2, "along b": 3.0, "along c": 3.3}, "electron_density_of_states_mass_mₑ": 3.2, "effective_density_of_conduction_states_at_300_K_per_cm3": 1.4e+20, "conduction_bottom_at": "near k = (0, 0.38, 1)", "distance_to_the_next_conduction_band_eV": 0.57, "hole_mass_mₑ": 0.74, "hole_masses_by_direction_mₑ": {"along a": 0.49, "along c": 0.59, "along b": 3.1}, "hole_density_of_states_mass_mₑ": 1.7, "effective_density_of_valence_states_at_300_K_per_cm3": 5.6e+19, "valence_top_at": "zone-boundary point k = (0.5, 0, 0.5)", "distance_to_the_next_valence_band_eV": 0.24}, "ground_state": {"method": "r²SCAN", "program": "dft", "energy_above_hull_meV_per_atom": 0, "magnetic_order": "none"}, "notes_on_the_results": {"notes": ["HSE06 puts the conduction bottom at zone-boundary point k = (0, 0, 1), so the electrons' masses may differ from these."]}, "run_times": {"this_property": ["r²SCAN single point with band energies, 6 runs (6 atoms, 128 k-points): from 4 s (bands at 132 k-points) to 12 s (bands at 320 k-points) on 4 vCPUs, summing to 51 s.", "BoltzTraP2, band interpolation and Boltzmann transport (6 atoms, 4 bands, 644 irreducible k-points): 12 s on 4 vCPUs (AMD EPYC).", "Together these used 4.2 vCPU-minutes."]}}